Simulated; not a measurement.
{"property": "how strain changes a point defect's energies", "host": "zinc-blende GaAs", "formula": "GaAs", "defect": "C on a site of As", "symbol": "C_As", "method": "Plane-wave PAW DFT, in a supercell of 256 sites with one k-point away from Γ, Gaussian smearing of 0.01 eV and no symmetry, at 0 K and without vibrations, dispersion or spin–orbit coupling. Each charge starts from its own lowest site, structure and spin, which a search of many sites, rebonded shapes and random moves had found in r²SCAN and HSE06, without strain and with an older build. HSE06 relaxed the atoms to 0.005 eV/Å without strain, and to 0.01 at each strain of the series. DD-r²SCAN and r²SCAN each moved the atoms again, without strain. Each method has its own lattice and elastic constants, and its cutoff's middle is 390 eV in HSE06, 450 eV in DD-r²SCAN and 450 eV in r²SCAN. DD-r²SCAN is a dielectric-dependent global hybrid on r²SCAN, whose 8.6% of exact exchange is the inverse of r²SCAN's optical permittivity. G₀W₀ gives only the slope of the host's gap, on r²SCAN's orbitals and lattice and among 6×6×6 k-points, and warned that its gap or screening isn't converged. Each relaxed cell was searched for lower electronic states. A strained one starts from the unstrained structure and magnetic order, so another form may come lower under strain. Dipoles come from the stress less the perfect supercell's, averaged over the defect's own symmetry. Charged formation energies have Kumagai and Oba's correction, with r²SCAN's static permittivity and its slope in the strain. Their dipoles take the band edge's own slope, in place of the program's estimated offset.", "known_error": "Against measurements, and as a share of their mean size, HSE06 missed the volumes of 12 dopants in Si, Ge, GaAs and diamond by 20% on average, the pressure shifts of 16 levels in Si, Ge, GaAs and InP by 19%, and the traceless dipoles of 6 defects in Si and diamond by 26%, with every clear sign right. Most of those levels' shifts are largely the band's own. No other host was checked, and so no oxide or nitride.", "definitions": "Strain and stress are positive in tension. The conventional cell's a lies along x and its b in the plane of x and y, and tensors are listed as xx, yy, zz, yz, xz and xy. The elastic dipole is minus the formation energy's slope in the strain, with the atoms' chemical potentials fixed. The relaxation volume is that energy's slope in the pressure, where 1 Å³ is 6.24 meV/GPa. It's the crystal's change of volume at a fixed number of sites. An atom's listed neighbours are only its nearest, and may leave out bonds that are over about a tenth longer. A charged defect's values depend on where its electrons go, and have the Fermi level tied to the valence band's top unless they name the conduction band. Where a strain splits either edge, dipoles and slopes take its mean, while the series takes the highest valence state and the lowest conduction one. Under biaxial strain the crystal is a film on the named plane with a free face, and under uniaxial stress a bar along the named direction with free sides, both by linear elasticity.", "notes": [], "host_crystal": {"space_group": "F-43m", "a_b_c_Å": {"HSE06": [5.684, 5.684, 5.684], "DD-r²SCAN": [5.658, 5.658, 5.658], "r²SCAN": [5.668, 5.668, 5.668]}, "volume_per_atom_Å3": {"HSE06": 22.95, "DD-r²SCAN": 22.64, "r²SCAN": 22.76}, "bulk_modulus_GPa": {"HSE06": 72, "DD-r²SCAN": 75, "r²SCAN": 72}, "elastic_constants_in_HSE06_GPa": {"C11": 117, "C12": 50, "C44": 60}, "band_gap_eV": {"HSE06": 1.28, "DD-r²SCAN": 1.4, "r²SCAN": 0.96}, "gap_under_pressure_meV_per_GPa": {"HSE06": 117.0, "DD-r²SCAN": 113.9, "r²SCAN": 110.7, "G₀W₀": 123.9}, "dipole_to_add_per_unit_charge_for_the_conduction_band_in_HSE06_eV": [8.4, 8.4, 8.4, 0.0, 0.0, 0.0]}, "states": [{"charge": -1, "net_spin_μB": 0, "structure_in_HSE06": {"point_group_within_0.04_Å": "-43m", "in_words": "One C has 4 Ga at 2.04 Å, and lies on a site of As, which in the perfect crystal has 4 neighbours at a mean 2.46 Å. The host's other largest moves are Ga by 0.42 Å, Ga by 0.42 Å, Ga by 0.41 Å and Ga by 0.41 Å.", "nearest_atoms_Å": ["C 0.00 0.00 0.00", "Ga 1.18 -1.18 -1.18", "Ga -1.18 1.18 -1.18", "Ga -1.18 -1.18 1.18", "Ga 1.18 1.18 1.18"]}, "Bader_charges_and_volumes_in_HSE06": "C -1.48 e and 17.3 Å³; the perfect host's As -0.82 e and 29.4 Å³; the perfect host's Ga +0.82 e and 16.5 Å³", "elastic_dipole_eV": {"HSE06": [-12.6, -12.6, -12.6, 0.0, 0.0, 0.0], "DD-r²SCAN": [-12.7, -12.7, -12.7, 0.0, 0.0, 0.0], "r²SCAN": [-12.4, -12.4, -12.4, 0.0, 0.0, 0.0]}, "relaxation_volume_Å3": {"HSE06": -28.1, "DD-r²SCAN": -27.1, "r²SCAN": -27.5}, "relaxation_volume_with_the_Fermi_level_at_the_conduction_band_Å3": {"HSE06": -46.9, "DD-r²SCAN": -45.4, "r²SCAN": -45.2}, "slopes_of_the_formation_energy": {"meV_per_%_of_biaxial_strain": {"(0 0 1)": {"HSE06": 146, "DD-r²SCAN": 145, "r²SCAN": 142}}, "meV_per_%_of_strain_under_uniaxial_stress": {"[1 1 0]": {"HSE06": 71, "DD-r²SCAN": 71, "r²SCAN": 70}}}}], "agreement_of_the_methods": "Each of the defect's volumes and slopes has 3 methods. Of the 4 that aren't close to zero, they agree on every sign, and their range is a median 3% of the largest size.", "series_in_HSE06": {"hydrostatic_pressure": {"volume_change_%": [-1.5, 0.0, 1.5], "pressure_GPa": [1.12, 0.0, -1.04], "band_gap_eV": [1.413, 1.285, 1.158], "charge_-1": {"change_in_formation_energy_meV": [-194, 0, 185], "mean_distance_from_C_to_its_4_nearest_Ga_Å": [2.035, 2.045, 2.054]}}, "biaxial_strain_on_(0 0 1)": {"strain_%": [-2.0, -1.0, 0.0, 1.0, 2.0], "stress_GPa": [-2.67, -1.29, 0.0, 1.2, 2.32], "volume_change_per_unit_strain": 1.15, "band_gap_eV": [1.392, 1.342, 1.285, 1.114, 0.947], "rise_of_the_valence_top_beyond_its_mean_slope_meV": [82, 39, 0, 72, 141], "what_spin–orbit_coupling_would_add_to_that_rise_meV": [1, 1, 0, -29, -48], "charge_-1": {"change_in_formation_energy_meV": [-382, -186, 0, 71, 141], "mean_distance_from_C_to_its_4_nearest_Ga_Å": [2.03, 2.038, 2.045, 2.052, 2.059]}}, "uniaxial_stress_along_[1 1 0]": {"strain_%": [-1.0, 0.0, 1.0], "stress_GPa": [-1.25, 0.0, 1.19], "volume_change_per_unit_strain": 0.56, "band_gap_eV": [1.27, 1.285, 1.2], "rise_of_the_valence_top_beyond_its_mean_slope_meV": [59, 0, 34], "what_spin–orbit_coupling_would_add_to_that_rise_meV": [-24, 0, -7], "charge_-1": {"change_in_formation_energy_meV": [-132, 0, 36], "mean_distance_from_C_to_its_4_nearest_Ga_Å": [2.041, 2.045, 2.048]}}}, "run_times": ["HSE06 relaxation and search for lower states of the perfect supercell, in the DFT code (256 atoms): 90 s on one H200.", "HSE06 relaxation and search for lower states, in the DFT code (256 atoms): 97 s on one H200.", "HSE06 relaxations and searches for lower states under strain of the perfect supercell, in the DFT code, 3 runs (256 atoms): 169 to 311 s each on one H200.", "HSE06 relaxations and searches for lower states under strain, in the DFT code (256 atoms): 681 s on one H200.", "DD-r²SCAN relaxation and search for lower states of the perfect supercell, in the DFT code (256 atoms): 122 s on one H200.", "DD-r²SCAN relaxation and search for lower states, in the DFT code (256 atoms): 128 s on one H200.", "r²SCAN relaxation and search for lower states of the perfect supercell, in the DFT code (256 atoms): 281 s on 32 vCPUs (AMD EPYC).", "r²SCAN relaxation and search for lower states, in the DFT code (256 atoms): 245 s on 32 vCPUs (AMD EPYC)."]}